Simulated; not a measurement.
{"title": "Diffusion of Cu through HfB₂, as an interstitial", "series": ["Cu in conducting borides, oxides and phosphides, between the sites", "Guests in HfB₂, between the sites"], "method": "Plane-wave PAW DFT in our DFT code, in a neutral periodic cell of the ideal crystal, of fixed size, at 0 K, with no zero-point energy or spin–orbit coupling. The learned potential PET-OMat-S 1.0 proposed starting structures, and gives none of the values. r²SCAN relaxed them with quicker settings: a 2×2×2 k-mesh, a smearing of 0.2 eV, coarser grids, larger cores for a host's late metals, and plane waves that fade out around 390 eV. r²SCAN's energies are single points at those structures, on a 5×5×5 mesh (interpolated from a coarser one) with that cutoff at 450 eV and a search for lower electronic and magnetic states, and are extrapolated from a smearing of 0.1 eV to none. PBEsol, RPBE and optB86b-vdW gave single points on the coarse mesh, with spin only where r²SCAN has moments and with those structures stretched to each one's own lattice, and take r²SCAN's correction for the mesh. HSE06 did likewise at r²SCAN's lattice, for r²SCAN's lowest form and highest saddle alone, though a hybrid on so coarse a mesh is unreliable in a conductor.", "search": "The potential found 13 forms and tried 73 paths between them. r²SCAN then made 23 relaxations, screened the saddles that could matter by single points, and made 13 climbing-image elastic bands, from bent starts. No saddle's vibrations were calculated. The search lets the guest push out a host atom that stays near, but adds no other defect to the ideal crystal. This is diffusion through the perfect lattice, while in a real film grain boundaries are often much faster.", "definitions": "The migration barrier is the highest saddle of the lowest path found on which the guest can travel without end, over the defect's lowest form. The highest saddle over the guest's own element is the solution energy plus the barrier. The guest comes from face-centred cubic Cu. A relaxation volume is by how much the defect would swell the crystal at a fixed shape (which the bulk modulus also assumes), and directions are on the conventional cell's three axes.", "known_errors": "Interstitials' barriers in compounds haven't been checked against measurements. In tests, a final mesh 1.6 times as dense moved 9 barriers by 0.01 eV on average (0.4% of their size, and 0.03 eV at most), and 21 vacancies' formation energies by 0.03 eV on average (1.4% of their size, and 0.13 eV at most). Cells of twice the size moved 14 barriers by 0.09 eV on average (3.0% of their size, and 0.39 eV at most), and 12 vacancies' formation energies by 0.07 eV on average (2.3% of their size, and 0.29 eV at most). VASP in our DFT code's place moved 7 barriers by 0.01 eV on average (0.3% of their size, and 0.02 eV at most), and 4 vacancies' formation energies by 0.01 eV on average (0.3% of their size, and 0.02 eV at most). The search can miss a lower path or form. Of 53 routes that a test searched again, twice as hard and with other potentials, 4 ended with a saddle or a resting form over 0.1 eV lower, and 2 with one that much higher, by up to 23% of the barrier. ", "host": {"name": "HfB₂", "structure": "AlB₂ type", "space_group": "P6/mmm (191)", "r²SCAN lattice constants, Å": [3.137, 3.137, 3.479], "r²SCAN bulk modulus, GPa": 258, "supercell": "192 sites, at least 12.55 Å from their images", "formation energy, eV per atom": {"r²SCAN": -1.07, "PBEsol": -1.08, "RPBE": -0.98, "optB86b-vdW": -1.04}, "r²SCAN mean Bader charges, e": {"Hf": 1.69, "B": -0.85}, "r²SCAN chemical potentials, in eV from the pure elements'": {"Hf-rich": {"Hf": 0.0, "B": -1.6}, "B-rich": {"Hf": -3.21, "B": 0.0}}}, "values": {"migration barrier, eV": {"r²SCAN": 2.66, "PBEsol": 2.44, "RPBE": 2.79, "optB86b-vdW": 2.59, "HSE06": 2.8}, "solution energy, eV": {"r²SCAN": 7.31, "PBEsol": 7.4, "RPBE": 7.08, "optB86b-vdW": 7.22}, "highest saddle over the guest's own element, eV": {"r²SCAN": 9.98, "PBEsol": 9.85, "RPBE": 9.87, "optB86b-vdW": 9.81}, "directions": "That barrier is for travel within the (0 0 1) plane or any equivalent.", "migration barrier in all three dimensions, eV": {"r²SCAN": 2.91, "PBEsol": 2.68, "RPBE": 2.91, "optB86b-vdW": 2.79}, "with the guest never resting on a host atom's site": {"lowest such form over the lowest of all, eV": {"r²SCAN": 2.29, "PBEsol": 2.09, "RPBE": 2.39, "optB86b-vdW": 2.22}, "migration barrier from that form, eV": {"r²SCAN": 0.37, "PBEsol": 0.36, "RPBE": 0.4, "optB86b-vdW": 0.37}}, "agreement": "r²SCAN, PBEsol, RPBE and optB86b-vdW put the migration barrier from 2.44 to 2.79 eV, a spread of 13% of r²SCAN's value."}, "rates": {"about": "Each is log₁₀ of a rate in s⁻¹, as ν exp(−E/kT) with that functional's energy. ν is 2.4 THz, the frequency in a sine-shaped well of the limiting hop's r²SCAN height, length and mass. That leaves out the entropy and the number of equivalent hops, which can add two or more decades, and an error of 0.1 eV is 0.75 decades at 400 °C.", "one interstitial's passages over the highest saddle": {"100 °C": {"r²SCAN": -23.6, "PBEsol": -20.7, "RPBE": -25.3, "optB86b-vdW": -22.6}, "400 °C": {"r²SCAN": -7.6, "PBEsol": -5.9, "RPBE": -8.5, "optB86b-vdW": -7.0}, "800 °C": {"r²SCAN": -0.1, "PBEsol": 0.9, "RPBE": -0.7, "optB86b-vdW": 0.2}}}, "the lowest form, in r²SCAN": {"form": "The guest is on a site of B, 0.09 Å from its centre. Empty or shared site: B (1.7 Å from the guest). An atom of B (2.0 Å from the guest) lies off the sites, 1.43 Å from an atom of B. An atom of B (2.0 Å from the guest) lies off the sites, 1.43 Å from an atom of B.", "guest's nearest atoms' distances, Å": {"B": [1.98, 1.98, 1.98, 1.98]}, "guest's moment, μB": 0.0, "relaxation volume, Å³": 21.5, "atoms around the guest (x y z from it, Å)": "B 0.71 -1.84 0.00; B -1.69 1.03 0.00; B 1.69 1.03 0.00; B -0.71 -1.85 0.00; Hf 0.00 1.91 -1.77; Hf 0.00 1.91 1.77; Hf -1.68 -0.82 -1.82; Hf -1.68 -0.82 1.82; Hf 1.68 -0.82 1.82; Hf 1.68 -0.82 -1.82; B -3.20 0.10 0.00; B 3.21 0.10 0.00; B -1.59 2.80 0.00; B 1.59 2.80 0.00; B 1.93 -2.74 0.00; B -1.93 -2.74 0.00; B 0.00 0.08 -3.46; B 0.00 0.08 3.46"}, "the highest saddle, in r²SCAN": {"on a hop in which": "the guest moves 2.06 Å", "guest's nearest atoms' distances, Å": {"B": [2.03, 2.03, 2.03, 2.03], "Hf": [2.08, 2.08]}, "guest's Bader charge, e": -0.4, "guest's Bader volume, Å³": 9.8, "guest's moment, μB": 0.0, "relaxation volume, Å³": 18.3, "atoms around the guest (x y z from it, Å)": "B -0.80 0.46 -1.81; B 0.80 -0.46 -1.81; B -0.80 0.46 1.81; B 0.80 -0.46 1.81; Hf 1.04 1.80 0.00; Hf -1.04 -1.80 0.00; Hf -2.34 1.35 0.00; Hf 2.34 -1.35 0.00; B -0.77 2.30 -1.76; B 0.77 -2.30 -1.76; B -2.37 -0.48 -1.76; B 2.37 0.48 -1.76; B -0.77 2.30 1.76; B 0.77 -2.30 1.76; B -2.37 -0.48 1.76; B 2.37 0.48 1.76"}, "path": {"about": "Energies here are r²SCAN's with the quicker settings, over form A, which is the lowest with the final ones. These hops can be repeated without end, and each round advances the guest by 1.57 Å along [1 0 0] on average.", "forms": {"A": {"energy, eV": 0.0, "form": "The guest is on a site of B, 0.09 Å from its centre. Empty or shared site: B (1.7 Å from the guest). An atom of B (2.0 Å from the guest) lies off the sites, 1.43 Å from an atom of B. An atom of B (2.0 Å from the guest) lies off the sites, 1.43 Å from an atom of B."}, "B": {"energy, eV": 2.33, "form": "The guest lies off the sites, 1.24 Å from the nearest."}}, "hops": [{"from": "B", "to": "B", "in which": "the guest moves 2.06 Å", "top, eV": 2.64}]}, "run_times": ["r²SCAN relaxation of the perfect supercell, in our DFT code (192 atoms): 156 s on 16 vCPUs (AMD EPYC).", "r²SCAN single points at the full cutoff, on the fine mesh with a search for lower electronic states, and on the coarse mesh, in our DFT code, 5 runs (192 to 193 atoms): 758 to 1,682 s each on 32 vCPUs (AMD EPYC, Intel Xeon).", "single points in PBEsol, RPBE, optB86b-vdW, in our DFT code, 2 runs (192 to 193 atoms): 279 to 1,914 s each on 8 vCPUs (AMD EPYC).", "relaxations of a reference crystal or molecule in each functional, in our DFT code, 8 runs (1 to 36 atoms): 7 to 37 s each on 8 vCPUs (AMD EPYC).", "a search for forms and paths with the learned potential PET-OMat-S 1.0, which only proposes structures (193 atoms): 2,033 s on 8 vCPUs (Intel Xeon).", "a stretch of the search for the lowest path, which is many r²SCAN relaxations and elastic bands, in our DFT code, 8 runs (193 atoms): 5 to 4,192 s each on 16 vCPUs (AMD EPYC, Intel Xeon).", "single points in HSE06, in our DFT code (193 atoms): 100 s on one H200."]}